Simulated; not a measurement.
{"material": "Fm-3m ZrC(100) on I4/mmm Ba₂PbO₄(001)", "family": "metals on semiconductors and insulators", "design": {"substrate": "Ba2PbO4", "film": "ZrC", "fit": 1}, "method": "One abrupt interface between two stoichiometric slabs in vacuum, at 0 K, with the film strained to the substrate. Indices are on the axes of each space group's standard setting. Each crystal was relaxed beforehand in r²SCAN+rVV10 in VASP. The learned potential PET-MAD ranked its faces and endings, and with D3 chose the arrangement, and but for magnetic metals and some other magnets set the film's thinning and inner displacements and each slab's far face, which DFT holds as they are. r²SCAN+rVV10 in our DFT code (PAW, 480 eV, dipole correction) relaxed up to 6 Å on each side of the interface, and the same atoms of each slab alone, for up to three pairs of endings. The values are those of the pair with the highest work of separation less the cost of its two cuts, which is the potential's less what the bare slabs gain in DFT. Band edges are those of the unstrained bulk crystals in HSE06, plus any spin–orbit shift from r²SCAN in VASP, lined up by the atoms' potentials in each slab's middle, and followed to the interface along any field there.", "check_against_measurements": {"summary": "The barriers were compared with published measurements on 249 pairs, whatever face was measured and with a pair's two barriers related by its measured gap, and were 0.45 eV off for electrons and 0.53 for holes (root mean square), with the largest misses on wide gaps. Their differences between two substrates under one metal beat predicting none, though for electrons only narrowly without the gaps of over 5 eV, but those between two metals on one substrate didn't: they were 0.44 eV off against 0.38, though 70% of those measured at 0.2 eV or more had the right sign. The works were compared with those of 62 pairs, mostly from liquid drops on ceramics or glass and then raised by 28% (the median by which the solid metals' calculated surface energies exceed their liquids' measured surface tensions), and were 0.76 J/m² too high on average, most of all on nitrides, SiC and diamond, and their differences were worse than predicting none (1.04 against 0.54 J/m²). The dipole is unchecked. Where two metals' barriers were calculated to differ by 0.65 eV or more, the measured difference was typically a third of that, so a ranking of metals is the calculation's, and may not hold in real contacts. The 25 electron barriers that were calculated at 0.6 eV or less, with 1.5 eV or more for holes, were 0.5 eV too low on average. About a fifth of the library was added after this comparison: most of its magnets, ordered alloys and semimetals, every crystal of over 24 atoms, and those with Pr, Nd or a noble gas. Eleven electron barriers with those metals, seven of them Cr's, were then 0.77 eV off, or 0.43 without Cr on BN, which was 2.2 eV too low. Three more were stopped unfinished.", "properties": {"electron barrier": {"bar": "missed, with an error in a change of substrate of 0.63 eV, against a bar of 0.40 and 1.31 for predicting no change", "least_change_taken_as_resolved": "0.65 eV"}, "hole barrier": {"bar": "missed, with an error in a change of substrate of 0.80 eV, against a bar of 0.40 and 1.71 for predicting no change", "least_change_taken_as_resolved": "0.8 eV"}}, "failed": {"a barrier's change between two metals on one substrate": "an error of 0.44 eV, against a bar of 0.40 and 0.38 for predicting no change", "work of separation": "an error in a change of 1.04 J/m², against a bar of 0.45 and 0.54 for predicting no change"}}, "warnings": ["Nothing tests how far the two crystals would react in time, or whether this interface could be grown. Other faces, endings or oxygen contents can give very different values."], "caution": "Some of these results are doubtful; see the notes after them.", "substrate": {"formula": "Ba2PbO4", "space_group": "I4/mmm", "lattice_lengths_A": [4.31, 4.31, 13.245], "face": "(001)", "cells_in_the_ending": 1, "outer_planes_before_relaxing": "BaO, PbO₂ at 2.2 Å", "on_the_relaxed_bare_face": "each element's outermost atom lies at a depth of 0.0 Å for O, 0.2 Å for Ba and 2.1 Å for Pb", "hse06_gap_eV": 2.41, "r2scan_rvv10_gap_without_spin_orbit_coupling_eV": 1.74, "spin_orbit_coupling_included": true, "bare_ionisation_energy_eV": 4.84, "bare_electron_affinity_eV": 2.43}, "film": {"formula": "ZrC", "space_group": "Fm-3m", "lattice_lengths_A": [4.705, 4.705, 4.705], "face": "(100)", "cells_in_the_ending": 1, "outer_planes_before_relaxing": "ZrC, ZrC at 2.4 Å", "on_the_relaxed_bare_face": "each element's outermost atom lies at a depth of 0.0 Å for C and 0.1 Å for Zr", "note": "The lattice lengths are the unstrained crystal's, and the bare levels the strained film's.", "bare_work_function_eV": 4.2}, "fit": "8 cells of ZrC(100) on 5 of Ba₂PbO₄(001), with [010] along [2-10], in 92.9 Å² and 185 atoms; the film is strained by +2.4% and +2.4% in the plane and −0.9% along its normal", "values": {"electron_barrier_eV": -0.02, "hole_barrier_eV": 2.43, "work_of_separation_J_per_m2": 0.99, "shortest_distance_across_A": 1.96, "interface_dipole_eV": 1.8}, "standard_errors": {"electron_barrier_eV": 0.2, "hole_barrier_eV": 0.2, "interface_dipole_eV": 0.2}, "definitions": {"electron_barrier_eV": "The substrate's conduction edge less the Fermi level.", "hole_barrier_eV": "The Fermi level less the substrate's valence edge.", "work_of_separation_J_per_m2": "The energy to part the interface into two relaxed slabs, with the film still strained.", "shortest_distance_across_A": "The shortest distance between an atom of the substrate and one of the film.", "interface_dipole_eV": "How far joining raises the film's levels against the substrate's, from where a common vacuum level puts them.", "standard_errors": "Rough allowances for tied endings, a field in a slab, charge in r²SCAN's bands or a semimetal's gap on the k-mesh. They aren't statistical, and leave out the method's own error."}, "search": ["the learned potential PET-MAD, with D3's dispersion, relaxed 32 placings, and has a work of separation of 1.35 J/m² for this one", "Ba₂PbO₄ ends, before relaxing and in one cell of its face, in BaO, PbO₂ at 2.2 Å", "ZrC ends, before relaxing and in one cell of its face, in ZrC, ZrC at 2.4 Å"], "other_endings": [], "bonding": "shortest distance across 1.96 Å (Zr–O, the film's atom first); contacts within 1.17 times their covalent radii and 0.7 Å of both atoms' shortest: Zr–O 4.3 per nm² at 1.96–1.99 Å, C–Ba 3.2 per nm² at 3.06–3.25 Å, Zr–Ba 4.3 per nm² at 3.44–3.63 Å", "structure": {"cell_A": [[4.31, 8.621, 0.0], [-8.621, 4.31, 0.0], [0.0, 0.0, 43.2]], "symbols": "O Ba Pb O O Ba O O Ba Pb O O Ba O O Ba Pb O O Ba O O Ba Pb O O Ba O O Ba Pb O O Ba O O Ba Pb O O Ba O O Ba Pb O O Ba O O Ba Pb O O Ba O O Ba Pb O O Ba O O Ba Pb O O Ba O O Ba Pb O O Ba O O Ba Pb O O Ba O O Ba Pb O O Ba O O Ba Pb O O Ba O O Ba Pb O O Ba O Zr C Zr C Zr C Zr C Zr C Zr C Zr C Zr C Zr C Zr C Zr C Zr C Zr C Zr C Zr C Zr C Zr C Zr C Zr C Zr C Zr C Zr C Zr C Zr C Zr C Zr C Zr C Zr C Zr C Zr C Zr C Zr C Zr C Zr C Zr C Zr C Zr C Zr C Zr C Zr C", "substrate_atoms": 105, "positions_from_the_learned_potential_A": [[-4.32, 4.31, 6.65], [-2.16, 6.46, 6.87], [-0.0, 8.62, 8.77], [-2.16, 8.62, 8.77], [-0.01, 6.47, 8.76], [-2.16, 6.46, 10.7], [-0.0, 8.63, 10.93], [-2.16, 6.47, 13.23], [-0.0, 8.62, 13.47], [-2.16, 6.47, 15.39], [-0.0, 6.47, 15.39], [-2.16, 8.62, 15.39], [-4.31, 4.31, 17.31], [-2.16, 6.47, 17.55], [-4.25, 4.63, 19.82], [-2.09, 6.42, 20.05], [-4.34, 4.41, 21.95], [-2.17, 4.45, 22.22], [-4.36, 6.48, 22.62], [-2.11, 6.64, 24.11], [0.05, 9.77, 25.08], [-4.32, 8.62, 6.65], [-2.16, 10.77, 6.87], [-4.31, 4.31, 8.77], [-6.47, 4.31, 8.77], [-0.01, 10.78, 8.76], [-2.16, 10.77, 10.7], [-4.31, 4.32, 10.93], [-2.16, 10.78, 13.23], [-4.31, 4.31, 13.47], [-2.16, 10.78, 15.39], [-0.0, 10.78, 15.39], [-6.47, 4.31, 15.39], [-4.31, 8.62, 17.31], [-2.16, 10.78, 17.55], [-4.34, 8.45, 19.85], [-2.19, 10.74, 20.11], [-4.28, 8.55, 21.98], [-2.09, 8.55, 22.07], [-4.32, 10.71, 22.12], [-2.09, 10.9, 24.11], [-5.21, 4.48, 25.05], [-0.01, 0.0, 6.65], [-6.47, 6.46, 6.87], [-4.31, 8.62, 8.77], [2.15, 4.31, 8.77], [-4.32, 6.47, 8.76], [-6.47, 6.46, 10.7], [-4.31, 8.63, 10.93], [-6.47, 6.47, 13.23], [-4.31, 8.62, 13.47], [-6.47, 6.47, 15.39], [-4.31, 6.47, 15.39], [2.16, 4.31, 15.39], [-8.62, 4.31, 17.31], [-6.47, 6.47, 17.55], [4.02, 8.51, 19.8], [-6.48, 6.54, 20.06], [4.22, 8.59, 21.91], [-6.55, 4.34, 21.98], [-0.08, 2.15, 21.91], [-6.75, 6.29, 24.05], [-3.33, 8.78, 25.04], [-0.01, 4.31, 6.65], [2.15, 6.46, 6.87], [-0.0, 0.0, 8.77], [2.15, 8.62, 8.77], [-4.32, 10.78, 8.76], [2.15, 6.46, 10.7], [-0.0, 0.01, 10.93], [2.16, 6.47, 13.23], [4.31, 8.62, 13.47], [2.16, 6.47, 15.39], [-4.31, 10.78, 15.39], [2.16, 8.62, 15.39], [0.0, 4.31, 17.31], [2.16, 6.47, 17.55], [-0.0, 4.47, 19.97], [2.11, 6.41, 20.04], [0.0, 4.34, 22.19], [-6.44, 8.56, 22.23], [0.11, 6.49, 22.54], [2.43, 6.33, 24.11], [-4.24, 12.22, 25.02], [-0.01, 8.62, 6.65], [-2.16, 2.15, 6.87], [-0.0, 4.31, 8.77], [-2.16, 4.31, 8.77], [-0.01, 2.16, 8.76], [-2.16, 2.15, 10.7], [-0.0, 4.32, 10.93], [-2.16, 2.16, 13.23], [-0.0, 4.31, 13.47], [-2.16, 2.16, 15.39], [-0.0, 2.16, 15.39], [-2.16, 4.31, 15.39], [0.0, 8.62, 17.31], [-2.16, 2.16, 17.55], [0.2, 8.44, 19.86], [-2.11, 2.22, 20.05], [0.09, 8.62, 22.0], [2.19, 8.63, 22.62], [-4.26, 2.22, 21.95], [-2.24, 2.32, 24.02], [-0.03, 3.96, 24.29], [-5.32, 4.54, 36.48], [-3.16, 3.46, 36.55], [-3.17, 3.47, 34.22], [-5.32, 4.54, 34.25], [-5.32, 4.54, 31.92], [-3.16, 3.47, 31.92], [-3.24, 3.43, 29.57], [-5.32, 4.52, 29.61], [-5.24, 4.55, 26.99], [-3.04, 3.47, 27.27], [-3.17, 8.85, 36.48], [-1.01, 7.77, 36.55], [-1.01, 7.78, 34.22], [-3.17, 8.85, 34.25], [-3.16, 8.85, 31.92], [-1.01, 7.78, 31.92], [-1.05, 7.85, 29.58], [-3.18, 8.86, 29.61], [-3.24, 8.82, 26.99], [-1.02, 7.65, 27.28], [0.06, 9.93, 36.48], [2.22, 8.85, 36.55], [2.22, 8.86, 34.22], [0.07, 9.93, 34.25], [0.07, 9.93, 31.92], [2.22, 8.85, 31.92], [2.23, 8.86, 29.57], [0.06, 9.93, 29.61], [0.09, 9.86, 27.01], [2.23, 8.86, 27.29], [-1.01, 2.39, 36.48], [-7.47, 5.62, 36.55], [-7.48, 5.62, 34.22], [-1.01, 2.39, 34.25], [-1.01, 2.39, 31.92], [-7.48, 5.62, 31.92], [-7.44, 5.55, 29.56], [-1.01, 2.38, 29.6], [-0.98, 2.44, 27.4], [-7.47, 5.73, 27.26], [-2.09, 5.62, 36.48], [0.07, 4.54, 36.55], [0.07, 4.55, 34.22], [-2.09, 5.62, 34.25], [-2.09, 5.62, 31.92], [0.07, 4.54, 31.92], [0.07, 4.54, 29.66], [-2.1, 5.62, 29.62], [-2.05, 5.6, 27.44], [0.08, 4.56, 27.42], [1.14, 6.7, 36.48], [-5.32, 9.93, 36.55], [-5.32, 9.93, 34.22], [1.14, 6.7, 34.25], [1.15, 6.7, 31.92], [-5.32, 9.93, 31.92], [-5.25, 9.97, 29.56], [1.15, 6.71, 29.61], [1.11, 6.67, 27.43], [-5.43, 9.93, 27.26], [-4.25, 12.09, 36.48], [-2.09, 11.01, 36.55], [-2.09, 11.01, 34.22], [-4.24, 12.08, 34.25], [-4.24, 12.09, 31.92], [-2.09, 11.01, 31.92], [-2.09, 11.01, 29.48], [-4.23, 12.09, 29.61], [-4.26, 12.17, 26.96], [-2.1, 10.99, 27.24], [-6.4, 7.78, 36.48], [-4.24, 6.7, 36.55], [-4.24, 6.7, 34.22], [-6.4, 7.77, 34.25], [-6.4, 7.78, 31.92], [-4.24, 6.7, 31.92], [-4.25, 6.7, 29.58], [-6.39, 7.77, 29.6], [-6.44, 7.8, 27.41], [-4.24, 6.68, 27.3]], "relaxed_positions_A": [[-4.32, 4.31, 6.65], [-2.16, 6.46, 6.87], [-0.0, 8.62, 8.77], [-2.16, 8.62, 8.77], [-0.01, 6.47, 8.76], [-2.16, 6.46, 10.7], [-0.0, 8.63, 10.93], [-2.16, 6.47, 13.23], [0.0, 8.62, 13.47], [-2.16, 6.47, 15.39], [0.0, 6.47, 15.39], [-2.16, 8.62, 15.39], [-4.31, 4.31, 17.31], [-2.16, 6.47, 17.55], [-4.29, 4.58, 19.82], [-2.1, 6.43, 20.11], [-4.35, 4.39, 21.97], [-2.19, 4.41, 22.15], [-4.36, 6.5, 22.48], [-2.15, 6.64, 24.13], [0.06, 9.73, 25.0], [-4.32, 8.62, 6.65], [-2.16, 10.77, 6.87], [-4.31, 4.31, 8.77], [-6.47, 4.31, 8.77], [-0.01, 10.78, 8.76], [-2.16, 10.77, 10.7], [-4.31, 4.32, 10.93], [-2.16, 10.78, 13.23], [-4.31, 4.31, 13.47], [-2.16, 10.78, 15.39], [0.0, 10.78, 15.39], [-6.47, 4.31, 15.39], [-4.31, 8.62, 17.31], [-2.16, 10.78, 17.55], [-4.31, 8.49, 19.84], [-2.19, 10.75, 20.14], [-4.28, 8.58, 21.99], [-2.11, 8.58, 22.05], [-4.32, 10.73, 22.1], [-2.1, 10.89, 24.11], [-5.16, 4.48, 24.97], [-0.01, 0.0, 6.65], [-6.47, 6.46, 6.87], [-4.31, 8.62, 8.77], [2.15, 4.31, 8.77], [-4.32, 6.47, 8.76], [-6.47, 6.46, 10.7], [-4.31, 8.63, 10.93], [-6.47, 6.47, 13.23], [-4.31, 8.62, 13.47], [-6.47, 6.47, 15.39], [-4.31, 6.47, 15.39], [2.16, 4.31, 15.39], [-8.62, 4.31, 17.31], [-6.47, 6.47, 17.55], [4.07, 8.49, 19.8], [-6.45, 6.55, 20.11], [4.25, 8.6, 21.93], [-6.54, 4.34, 21.98], [-0.04, 2.14, 21.89], [-6.73, 6.3, 24.07], [-3.37, 8.76, 24.96], [-0.01, 4.31, 6.65], [2.15, 6.46, 6.87], [-0.0, 0.0, 8.77], [2.15, 8.62, 8.77], [-4.32, 10.78, 8.76], [2.15, 6.46, 10.7], [-0.0, 0.01, 10.93], [2.16, 6.47, 13.23], [4.31, 8.62, 13.47], [2.16, 6.47, 15.39], [-4.31, 10.78, 15.39], [2.16, 8.62, 15.39], [0.0, 4.31, 17.31], [2.16, 6.47, 17.55], [-0.01, 4.47, 19.94], [2.1, 6.44, 20.1], [0.0, 4.33, 22.17], [-6.43, 8.62, 22.17], [0.07, 6.51, 22.43], [2.41, 6.36, 24.12], [-4.26, 12.24, 24.93], [-0.01, 8.62, 6.65], [-2.16, 2.15, 6.87], [-0.0, 4.31, 8.77], [-2.16, 4.31, 8.77], [-0.01, 2.16, 8.76], [-2.16, 2.15, 10.7], [-0.0, 4.32, 10.93], [-2.16, 2.16, 13.23], [0.0, 4.31, 13.47], [-2.16, 2.16, 15.39], [0.0, 2.16, 15.39], [-2.16, 4.31, 15.39], [0.0, 8.62, 17.31], [-2.16, 2.16, 17.55], [0.17, 8.5, 19.86], [-2.12, 2.2, 20.11], [0.06, 8.64, 22.02], [2.18, 8.64, 22.49], [-4.28, 2.22, 21.95], [-2.24, 2.32, 24.06], [-0.02, 3.98, 24.24], [-5.32, 4.53, 36.43], [-3.16, 3.45, 36.5], [-3.16, 3.46, 34.17], [-5.32, 4.53, 34.2], [-5.32, 4.53, 31.86], [-3.16, 3.45, 31.86], [-3.23, 3.42, 29.52], [-5.32, 4.5, 29.56], [-5.22, 4.54, 26.94], [-3.05, 3.44, 27.21], [-3.17, 8.84, 36.43], [-1.01, 7.76, 36.5], [-1.01, 7.77, 34.17], [-3.16, 8.84, 34.2], [-3.16, 8.84, 31.86], [-1.01, 7.76, 31.86], [-1.04, 7.83, 29.52], [-3.17, 8.86, 29.55], [-3.26, 8.8, 26.95], [-1.01, 7.64, 27.21], [0.07, 9.92, 36.43], [2.23, 8.84, 36.5], [2.22, 8.84, 34.17], [0.07, 9.92, 34.2], [0.07, 9.92, 31.86], [2.23, 8.84, 31.86], [2.23, 8.84, 29.52], [0.04, 9.92, 29.56], [0.09, 9.83, 26.96], [2.23, 8.85, 27.25], [-1.01, 2.38, 36.43], [-7.47, 5.61, 36.5], [-7.47, 5.61, 34.17], [-1.01, 2.37, 34.2], [-1.01, 2.38, 31.86], [-7.47, 5.61, 31.86], [-7.44, 5.54, 29.51], [-1.01, 2.36, 29.54], [-0.98, 2.43, 27.36], [-7.46, 5.71, 27.19], [-2.09, 5.61, 36.43], [0.07, 4.53, 36.5], [0.07, 4.53, 34.17], [-2.09, 5.61, 34.2], [-2.08, 5.61, 31.86], [0.07, 4.53, 31.86], [0.07, 4.53, 29.61], [-2.11, 5.61, 29.56], [-2.04, 5.59, 27.4], [0.08, 4.54, 27.37], [1.15, 6.69, 36.43], [-5.32, 9.92, 36.5], [-5.32, 9.92, 34.17], [1.15, 6.68, 34.2], [1.15, 6.69, 31.86], [-5.32, 9.92, 31.86], [-5.25, 9.95, 29.51], [1.15, 6.71, 29.55], [1.12, 6.65, 27.39], [-5.43, 9.92, 27.19], [-4.24, 12.07, 36.43], [-2.08, 10.99, 36.5], [-2.09, 11.0, 34.17], [-4.24, 12.07, 34.2], [-4.24, 12.07, 31.86], [-2.08, 11.0, 31.86], [-2.09, 11.0, 29.44], [-4.22, 12.08, 29.55], [-4.27, 12.18, 26.92], [-2.1, 10.98, 27.17], [-6.4, 7.76, 36.43], [-4.24, 6.68, 36.5], [-4.24, 6.69, 34.17], [-6.4, 7.76, 34.2], [-6.4, 7.76, 31.86], [-4.24, 6.69, 31.86], [-4.24, 6.69, 29.52], [-6.37, 7.76, 29.54], [-6.44, 7.79, 27.37], [-4.22, 6.66, 27.25]], "largest_force_eV_per_A": 0.037}, "notes_on_the_results": {"known_limit": "Against measurements of liquid metals on crystals with a gap, this method's works of separation did worse than predicting no change. They are those of ideal, clean faces, and can be many times the measured ones, above all on diamond, SiC and nitrides. Our DFT code often warns that a k-mesh, which is shifted off Γ, lacks the crystal's symmetry. For 107 bulk crystals with that warning, the HSE06 gaps were within 0.1 eV of VASP's. Its effect on the slabs is untested. ", "warnings": ["The Fermi level has reached r²SCAN's own conduction band, whose carriers hold it back, so the barriers are less sure. The edges are read just behind the relaxed atoms.", "A negative barrier's size isn't reliable, since the edges were corrected after the charge had settled, and the k-mesh misses the band's extremum. It means that there is little or no barrier, and that the other is about the gap.", "The joined cell has rearranged, moving an atom of O in Ba₂PbO₄ by 1.4 Å, and another search could end elsewhere.", "The crystals have begun to react or mix, and the values include that. These atoms have lost at least half of their shortest bonds to their own crystal, and are bonded to the other: 4 O of Ba₂PbO₄ (from Pb to Zr)."]}, "run_times": ["structure search with the learned potential PET-MAD and D3 (185 atoms): 526 s on 16 vCPUs (AMD EPYC).", "r²SCAN+rVV10 potentials and edges of a bulk crystal in our DFT code (7 atoms): 9 s on 16 vCPUs (Intel Xeon).", "HSE06 band edges of a bulk crystal in our DFT code (7 atoms): 12 s on 16 vCPUs (Intel Xeon).", "r²SCAN+rVV10 relaxation of a slab in our DFT code, 3 runs (80 to 185 atoms): 47 to 470 s each on 16 vCPUs (Intel Xeon).", "r²SCAN+rVV10 single point of a slab in our DFT code (185 atoms): 292 s on 60 vCPUs (Intel Xeon).", "r²SCAN+rVV10 single point of a slab in our DFT code, 2 runs (80 to 105 atoms): 68 to 201 s each on 16 vCPUs (Intel Xeon)."]}